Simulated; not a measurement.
{"series": "Single impacts of Ar at 50 eV on amorphous Si₃N₄, at 55° from the normal, aimed at point 2 of an evenly scattered sequence", "what_changes": "the surface's ending or coverage, and with it the atoms at the aim", "about": "These values are gathered from the members' own records, and the series may have further members that aren't given here. A pair of members is compared in the methods that have both. The methods disagree on it if two put it in opposite orders, each by more than any stated margin, and it's otherwise too close to tell if one is within that margin. Signs are counted likewise. A percentage is null where the mean size is within the margin. Agreement between methods doesn't show that they're right.", "quantities": [{"quantity": "the share of its energy that the projectile takes away, in %", "methods_and_checks": ["Each value is from one trajectory of a neutral atom into a slab at rest, by Born–Oppenheimer dynamics in VASP in the functional that is named. It hasn't been checked against measurements. The periodic cells are small, which can change what leaves and the damage. Such cells were tested against much larger ones with Ar, on a learned potential. Where either cell lost an atom off its top, both lost as many in about 70%. The counts of broken bonds differed by 28% of their mean. Bonds are judged by distance."], "members": [{"member": "a rearranged form of amorphous Si₃N₄ with F and NH", "note": "In r²SCAN: The Ar is reflected, and keeps 8.94 eV (17.9% of its energy). Knocked off the top: NH. Once relaxed, the slab's remaining atoms are within 0.2 Å of their places, and no bond between them is broken or new.", "r²SCAN": 17.9}, {"member": "a rearranged form of amorphous Si₃N₄ with NH₂ and NH", "note": "In r²SCAN: The Ar is reflected, and keeps 12.47 eV (24.9% of its energy). Nothing else leaves within 283 fs. Once relaxed, atoms of the slab that have moved by over 1 Å: 6 H (the deepest began 2.6 Å beneath the host's top), of which 2 took a like atom's place (2 with no change of bonds, as when a group turns). The furthest move is 1.72 Å. Bonds between its remaining atoms that are broken: 1 Si–N. New ones: 1 Si–N (2.01 Å).", "r²SCAN": 24.9, "PBEsol": 25.8, "RPBE": 27.1}]}, {"quantity": "the projectile's greatest depth beneath the top layer of Si atoms, in Å", "methods_and_checks": ["Each value is from one trajectory of a neutral atom into a slab at rest, by Born–Oppenheimer dynamics in VASP in the functional that is named. It hasn't been checked against measurements. That layer's height is the one above which the slab at rest has about one such atom per 30 Å²."], "members": [{"member": "a rearranged form of amorphous Si₃N₄ with F and NH", "note": "Its highest Si, which is bonded to 3 N and 1 F, lies 0.5 Å above that layer, and its highest atom of any kind 2.0 Å.", "r²SCAN": -0.35}, {"member": "a rearranged form of amorphous Si₃N₄ with NH₂ and NH", "note": "Its highest Si, which is bonded to 4 N, lies 1.3 Å above that layer, and its highest atom of any kind 3.6 Å.", "r²SCAN": -0.88, "PBEsol": -0.83, "RPBE": -0.83}]}, {"quantity": "the greatest kinetic energy of any of the slab's atoms, in eV", "methods_and_checks": ["Each value is from one trajectory of a neutral atom into a slab at rest, by Born–Oppenheimer dynamics in VASP in the functional that is named. It hasn't been checked against measurements."], "members": [{"member": "a rearranged form of amorphous Si₃N₄ with F and NH", "r²SCAN": 11.81}, {"member": "a rearranged form of amorphous Si₃N₄ with NH₂ and NH", "r²SCAN": 7.53, "PBEsol": 7.18, "RPBE": 6.88}]}, {"quantity": "the potential energy at the step with the greatest force on the projectile, in eV", "methods_and_checks": ["Single points in VASP on structures from one r²SCAN trajectory for each member, counted from the slab at rest and the projectile far away. All the methods share those structures, and what an impact leaves is partly chance, so their agreement doesn't make a jump between members a trend. No such energy has been checked against a measurement."], "members": [{"member": "a rearranged form of amorphous Si₃N₄ with F and NH", "r²SCAN": 14.06, "r²SCAN+rVV10": 13.89, "PBEsol": 13.2, "RPBE": 14.44}, {"member": "a rearranged form of amorphous Si₃N₄ with NH₂ and NH", "r²SCAN": 22.34, "r²SCAN+rVV10": 22.11, "PBEsol": 20.95, "RPBE": 22.86}], "agreement": {"margin": 0.2, "all methods": {"on_each_member's_sign": {"agree": 2, "disagree": 0}, "on_each_pair's_order": {"agree": 1, "disagree": 0}}, "r²SCAN+rVV10 against r²SCAN": {"on_each_member's_sign": {"agree": 2, "disagree": 0}, "on_each_pair's_order": {"agree": 1, "disagree": 0}, "mean_difference": -0.2, "mean_absolute_difference_as_percent_of_the_mean_size": 1.1, "mean_absolute_difference_in_changes_between_members_as_percent_of_their_mean_size": 0.7}, "PBEsol against r²SCAN": {"on_each_member's_sign": {"agree": 2, "disagree": 0}, "on_each_pair's_order": {"agree": 1, "disagree": 0}, "mean_difference": -1.13, "mean_absolute_difference_as_percent_of_the_mean_size": 6.2, "mean_absolute_difference_in_changes_between_members_as_percent_of_their_mean_size": 6.4}, "RPBE against r²SCAN": {"on_each_member's_sign": {"agree": 2, "disagree": 0}, "on_each_pair's_order": {"agree": 1, "disagree": 0}, "mean_difference": 0.45, "mean_absolute_difference_as_percent_of_the_mean_size": 2.5, "mean_absolute_difference_in_changes_between_members_as_percent_of_their_mean_size": 1.7}}}, {"quantity": "the lasting energy of the relaxed slab and of all that left it, in eV", "methods_and_checks": ["Single points in VASP on structures from one r²SCAN trajectory for each member, counted from the slab at rest and the projectile far away. All the methods share those structures, and what an impact leaves is partly chance, so their agreement doesn't make a jump between members a trend. No such energy has been checked against a measurement. The periodic cells are small, which can change what leaves and the damage. Such cells were tested against much larger ones with Ar, on a learned potential. Where either cell lost an atom off its top, both lost as many in about 70%. The counts of broken bonds differed by 28% of their mean. Bonds are judged by distance."], "members": [{"member": "a rearranged form of amorphous Si₃N₄ with F and NH", "r²SCAN": 6.52, "r²SCAN+rVV10": 6.61, "PBEsol": 6.86, "RPBE": 5.95}, {"member": "a rearranged form of amorphous Si₃N₄ with NH₂ and NH", "r²SCAN": 1.92, "r²SCAN+rVV10": 1.92, "PBEsol": 1.77, "RPBE": 1.55}], "agreement": {"margin": 0.3, "all methods": {"on_each_member's_sign": {"agree": 2, "disagree": 0}, "on_each_pair's_order": {"agree": 1, "disagree": 0}}, "r²SCAN+rVV10 against r²SCAN": {"on_each_member's_sign": {"agree": 2, "disagree": 0}, "on_each_pair's_order": {"agree": 1, "disagree": 0}, "mean_difference": 0.045, "mean_absolute_difference_as_percent_of_the_mean_size": 1.1, "mean_absolute_difference_in_changes_between_members_as_percent_of_their_mean_size": 2.0}, "PBEsol against r²SCAN": {"on_each_member's_sign": {"agree": 2, "disagree": 0}, "on_each_pair's_order": {"agree": 1, "disagree": 0}, "mean_difference": 0.095, "mean_absolute_difference_as_percent_of_the_mean_size": 5.8, "mean_absolute_difference_in_changes_between_members_as_percent_of_their_mean_size": 10.7}, "RPBE against r²SCAN": {"on_each_member's_sign": {"agree": 2, "disagree": 0}, "on_each_pair's_order": {"agree": 1, "disagree": 0}, "mean_difference": -0.47, "mean_absolute_difference_as_percent_of_the_mean_size": 11.1, "mean_absolute_difference_in_changes_between_members_as_percent_of_their_mean_size": 4.3}}}]}